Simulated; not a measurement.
{"reaction": "WCl5 + SiF2 → W(SiClF2)Cl4", "what": "Insertion in the gas: SiF2 inserts into the W–Cl bond.", "about": "One reaction of two uncharged molecules in the gas. The first is a precursor for atomic layer or chemical vapour deposition, a fragment of one or the product of its earlier exchanges, and the other a co-reactant, etchant, by-product or radical that it may meet. Such reactions run where doses overlap, and are only analogues of those on a surface. The reaction was listed by rule, so the same pair may react faster in another way, and its molecules may never have been made. Each is taken as a monomer, though some, such as BH3 and many of Al's, dimerise. Formulas show which atoms are joined, and no multiple bonds.", "method": {"program": "PySCF 2.15.1, in Gaussian basis sets with density fitting. Elements beyond Kr have scalar-relativistic core potentials, and lighter ones no relativity.", "search": "The learned potential OrbMol-v2 searched each molecule's shapes, conformers and spins. It sought the path from random guesses with the bonds half made, and by drawing the free molecules together, and followed each saddle down on both sides. Isomers of one complex are taken to interconvert freely.", "structures": "The lowest few forms of each molecule and the lowest path's saddles were relaxed in ωB97X-D3(BJ), in def2-TZVP with def2-SVP on C and H. So were that path's intermediates, and the reactants' complex and the deepest one where the potential binds them by over 34 kJ/mol, in one whole spin. That functional also gave the harmonic vibrations (by finite differences), the dipoles, the Mayer bond orders and the Hirshfeld charges, whose free atoms are spherical, spin-restricted Hartree–Fock ones.", "energies": "Single points on those structures in def2-TZVPD, with no counterpoise correction. ωB97M-V is the main method, and each molecule has the spin that is lowest in it. Open shells are unrestricted, and so is a singlet saddle, pair's complex or molecule with a partly filled d shell, where ωB97X-D3(BJ) finds that lower. Those states were tested for stability only in that functional, from which the others start. The d⁰ molecules of Cr, Ru and Os were tested too, unless a doubt says otherwise, but are taken as open shells only where all four functionals prefer that by 8 kJ/mol or more, since exact exchange favours it. Other singlet molecules are restricted and untested. r²SCAN has no exact exchange, and usually puts barriers too low. Spin–orbit coupling is left out, but for the levels of free O, OH and halogen atoms, which are from separate first-order PBE0 runs in our DFT code.", "CCSD(T)": "On restricted Hartree–Fock orbitals with a frozen core, in def2-TZVPP, plus MP2's change on going to def2-QZVPP. It isn't extrapolated to a complete basis. Transition metals' outer s and p shells, and the d shells of Ga to Br and In to I, are correlated in these valence bases with no counterpoise correction, which overbinds their saddles and complexes (by up to 26 kJ/mol, or 39%, in a few tests in MP2).", "thermal_terms": "Ideal gases at 1 bar, of rigid rotors with unscaled harmonic vibrations, each in one conformer. The entropy of modes under about 100 cm⁻¹ is damped by Grimme's formula. All the methods share these terms.", "rates": "Transition-state theory from the free reactants over each saddle, with Eckart's tunnelling. That is in series with their meeting, as hard spheres 5 Å across, and with the products' parting, by detailed balance with such a meeting (or for a single product, with its falling apart at kT/h). They're forward rates, in the limit of high pressure, with any complex in a steady state. An error of 10 kJ/mol changes one eightfold at 300 °C. The shared entropies' error can be tenfold too, and isn't in the spread."}, "known_errors": ["Against measurements on small molecules, ωB97M-V missed three of our five marks. Its reaction enthalpies are off by 7 kJ/mol on average (8%) in 27 cases with no transition metal, which passed, and by 20 (24%) in 14 with one, which missed. Its 16 rates of abstraction are off threefold on average, which passed. Its 12 other rates are off twentyfold, and their changes between like cases by 106%, which missed. The worst are its only two of transition metals: Ti(NMe2)4 with NH3 is ten million times too slow, for no known reason, and Fe(CO)4 with H2, which changes spin, 20,000 times too fast. Its 20 activation energies are off by 7 kJ/mol (42%), which missed. In that order CCSD(T), which lacks that Ti case, is off by 6%, 16%, elevenfold, eightfold and 21%. Four more cases have no calculated rate. Nearly all the rates are of silanes and germanes, and none is of Mo, W, Ru, Rh or Ir, nor of an exchange between centres, a silylation, an addition to an oxo or a transfer of O.", "In 47 random cases with a rate, most of them small, a separate search from other random starts gave one over ten times higher in 1 (2%), by 300,000 times, and over ten times lower in 2.", "DFT refines only the potential's lowest saddle for a stage, unless that fails. "], "molecules": {"WCl5": {"spin": "doublet", "reacting_bonds": ["W–Cl 2.30 Å, order 1.10"], "charges_e": ["W +0.51"], "dipole_D": 0.77, "symmetry_number": 6}, "SiF2": {"spin": "singlet", "dipole_D": 1.09, "symmetry_number": 2}, "W(SiClF2)Cl4": {"spin": "doublet", "reacting_bonds": ["W–Si 2.47 Å, order 0.91", "Si–Cl 2.07 Å, order 1.07"], "charges_e": ["W +0.37", "Si +0.39"], "dipole_D": 0.97, "symmetry_number": 1}}, "the_parted_bond_in_the_product": "W–Cl 2.87 Å, order 0.26", "reaction_enthalpy_at_298_K_kJ_mol": {"ωB97M-V": -142.8, "PW6B95-D3(BJ)": -150.2, "PBE0-D3(BJ)": -160.3, "r²SCAN-D4": -160.6, "CCSD(T)": -148.0, "range": "17.8 kJ/mol, 12% of their mean size", "signs": "agree"}, "of_which_zero_point_kJ_mol": 8.3, "reaction_entropy_at_298_K_J_mol_K": -166.8, "ωB97M-V_reaction_free_energy_at_1_bar_kJ_mol": {"100 °C": -80.1, "200 °C": -62.9, "300 °C": -45.8, "400 °C": -28.9}, "paths": [{"whole_spin": "doublet", "tries": 64, "path": "The lowest found. A lower one may exist.", "stages": [{"no_barrier": "On the potential the free reactants can fall together into the product with no barrier. ωB97X-D3(BJ) single points at 23 places on that approach, from +7 to -200 kJ/mol over those molecules in their lowest spins, show none over 4 kJ/mol, though one between two of them wouldn't show, and that functional and basis tend to bind more than ωB97M-V does."}], "lowest_complexes_found": [{"what": "the reactants' complex", "enthalpy_over_the_free_reactants_at_298_K_kJ_mol": {"ωB97M-V": -35.3, "PW6B95-D3(BJ)": -38.3, "PBE0-D3(BJ)": -34.7, "r²SCAN-D4": -39.7, "range": "5.0 kJ/mol, 14% of their mean size", "signs": "agree"}, "entropy_at_298_K_J_mol_K": -160.1, "parting": ["W–Cl 2.44 Å, order 0.66"], "forming": ["W–Si 3.30 Å, order 0.03", "Si–Cl 2.49 Å, order 0.51"], "other_bonds_between_the_two": ["W–F 2.18 Å, order 0.30"], "charge_on_the_first_reactants_atoms_e": 0.06, "spin_on_them": 0.97}]}], "rates": {"no_saddle": "The methods enter only by the reaction's free energy, so their agreement says nothing of the rate's error.", "°C": [100, 200, 300, 400], "log10_rate_constant_cm3_per_molecule_and_s": {"hard spheres": [-9.5, -9.5, -9.4, -9.4]}, "ωB97M-V_log10_chance_per_collision": [0.0, 0.0, 0.0, 0.0], "ωB97M-V_limited_at_300_°C_by": "the reactants' meeting, so this is only a ceiling, and the need to line up can make the real rate far lower"}, "doubts": ["A single product has to lose its energy in collisions, so at a reactor's low pressure the rate can be far lower, or the product may fall apart in another way.", "An open 5d shell has strong spin–orbit coupling, which is left out, and can move these energies by tens of kJ/mol."], "notes_on_the_results": {"doubts": ["In the product an atom bridges the metal and a Si (Si–Cl 2.07 Å, order 1.07), which its formula doesn't show."]}, "run_times": ["search over shapes, conformers and spins, with the learned potential OrbMol-v2, 3 runs (3 to 9 atoms): 10 to 43 s each on 4 vCPUs (AMD EPYC).", "ωB97X-D3(BJ) relaxations and vibrations, and single points in four functionals, in PySCF, 2 runs (6 to 9 atoms): 1,793 to 2,543 s each on 16 vCPUs (AMD EPYC).", "ωB97X-D3(BJ) relaxations and vibrations, and single points in four functionals, in PySCF (3 atoms): 40 s on 4 vCPUs (AMD EPYC).", "search for a reaction's path, with the learned potential OrbMol-v2 (9 atoms): 118 s on 16 vCPUs (AMD EPYC).", "ωB97X-D3(BJ) single points along a path, in PySCF (9 atoms): 1,596 s on 16 vCPUs (AMD EPYC).", "ωB97X-D3(BJ) relaxation of a complex, its vibrations, and single points in four functionals, in PySCF (9 atoms): 3,494 s on 16 vCPUs (AMD EPYC).", "CCSD(T) in a triple-zeta basis, and MP2 in that and a quadruple-zeta one, in PySCF (6 atoms): 5,439 s on 16 vCPUs (AMD EPYC).", "CCSD(T) in a triple-zeta basis, and MP2 in that and a quadruple-zeta one, in PySCF (3 atoms): 43 s on 4 vCPUs (AMD EPYC).", "CCSD(T) in a triple-zeta basis, and MP2 in that and a quadruple-zeta one, in PySCF (9 atoms): 21,766 s on 32 vCPUs (AMD EPYC)."]}